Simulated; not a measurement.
{"series": "Selective deposition: Mo(CO)₆ [hexacarbonylmolybdenum] on a layer of HCOOH [formic acid] on each surface", "what_changes": "the surface", "about": "These values are gathered from the members' own records, and the series may have further members that aren't given here. A pair of members is compared in the methods that have both. The methods disagree on it if two put it in opposite orders, each by more than any stated margin, and it's otherwise too close to tell if one is within that margin. Signs are counted likewise. A percentage is null where the mean size is within the margin. Agreement between methods doesn't show that they're right.", "quantities": [{"quantity": "the whole precursor's adsorption energy on the full layer, in eV", "methods_and_checks": ["Plane-wave PAW DFT on slabs in the DFT code. Learned potentials proposed the structures, r²SCAN+rVV10 converged them, and any other method is a single point on those. Energies have no zero-point terms. Each member has the fastest of its searched reactions, by transition-state theory at 250 °C and 10 Pa, so the sort can change along the series. A product can fall back until its by-product leaves, or until a further step uses it up, which is assumed to take a second. An H atom that splits off an arriving molecule on a metal is assumed not to return. The layer is one packing in a small periodic cell, on an ideal slab, and a missing molecule repeats in every cell. A real layer has a range of gaps, and boundaries and dirt, and can spread aside to make room. A co-reactant can also change it, as by hydrolysing a silane's remaining ligands. So these numbers don't say whether a real film grows. No barrier in a layer has been checked against a measurement. Forty cases on layers were searched again, from another seed and with twice the effort. In r²SCAN+rVV10, 76 bound states moved by 0.06 eV on average (5% of the binding), and three were lower by 0.2 to 0.9 eV. 126 reactions' tops moved by 0.15 eV (13% of their mean distance from the gas's level): 12 were lower by 0.2 to 1.3 eV, and 14 higher by 0.2 to 1.0. So the fastest rate at 250 °C moved over a hundredfold on 17 of 75 faces. Both searches share their potentials and their rules for sites, and can miss the same path. These are calculated steps on ideal slabs, and no forecast of whether or where a film grows, even where the methods agree. A rule that we built on such steps called 22 of 50 published cases of selective deposition rightly (44%), where always saying “no selectivity” gets 25."], "members": [{"member": "amorphous Al₂O₃ with 7.2 OH per nm²", "r²SCAN+rVV10": -0.59, "rev-vdW-DF2": -0.42, "optB88-vdW": -0.75, "HSE06-D3(BJ)": -0.65, "ωB97M-V": -0.65}, {"member": "amorphous SiO₂ with 4.1 OH per nm²", "r²SCAN+rVV10": -0.55, "rev-vdW-DF2": -0.43, "optB88-vdW": -0.69, "HSE06-D3(BJ)": -0.6, "ωB97M-V": -0.58}, {"member": "amorphous Si₃N₄ with 4.3 NH₂ and 4.3 NH per nm²", "r²SCAN+rVV10": -0.56, "rev-vdW-DF2": -0.46, "optB88-vdW": -0.71, "HSE06-D3(BJ)": -0.63, "ωB97M-V": -0.62}, {"member": "bare Mo(110)", "r²SCAN+rVV10": -0.39, "rev-vdW-DF2": -0.3, "optB88-vdW": -0.48}, {"member": "bare TiN(100)", "r²SCAN+rVV10": -0.36, "rev-vdW-DF2": -0.24, "optB88-vdW": -0.42}]}, {"quantity": "the energy of the fastest reaction's top on the full layer, from the reactants, in eV", "methods_and_checks": ["Plane-wave PAW DFT on slabs in the DFT code. Learned potentials proposed the structures, r²SCAN+rVV10 converged them, and any other method is a single point on those. Energies have no zero-point terms. Each member has the fastest of its searched reactions, by transition-state theory at 250 °C and 10 Pa, so the sort can change along the series. A product can fall back until its by-product leaves, or until a further step uses it up, which is assumed to take a second. An H atom that splits off an arriving molecule on a metal is assumed not to return. The layer is one packing in a small periodic cell, on an ideal slab, and a missing molecule repeats in every cell. A real layer has a range of gaps, and boundaries and dirt, and can spread aside to make room. A co-reactant can also change it, as by hydrolysing a silane's remaining ligands. So these numbers don't say whether a real film grows. No barrier in a layer has been checked against a measurement. Forty cases on layers were searched again, from another seed and with twice the effort. In r²SCAN+rVV10, 76 bound states moved by 0.06 eV on average (5% of the binding), and three were lower by 0.2 to 0.9 eV. 126 reactions' tops moved by 0.15 eV (13% of their mean distance from the gas's level): 12 were lower by 0.2 to 1.3 eV, and 14 higher by 0.2 to 1.0. So the fastest rate at 250 °C moved over a hundredfold on 17 of 75 faces. Both searches share their potentials and their rules for sites, and can miss the same path. These are calculated steps on ideal slabs, and no forecast of whether or where a film grows, even where the methods agree. A rule that we built on such steps called 22 of 50 published cases of selective deposition rightly (44%), where always saying “no selectivity” gets 25."], "members": [{"member": "amorphous Al₂O₃ with 7.2 OH per nm²", "note": "[CHO₂]* + Mo(CO)₆ → [CHO₂]Mo(CO)₅* + CO, where the inhibitor's group is in square brackets.", "r²SCAN+rVV10": 0.74, "rev-vdW-DF2": 0.85, "optB88-vdW": 0.55, "HSE06-D3(BJ)": 0.73, "ωB97M-V": 0.72}, {"member": "amorphous SiO₂ with 4.1 OH per nm²", "note": "[CHO₂]* + Mo(CO)₆ → [CHO₂]Mo(CO)₅* + CO, where the inhibitor's group is in square brackets. Its top is a constrained structure, and no saddle.", "r²SCAN+rVV10": 0.81, "rev-vdW-DF2": 0.94, "optB88-vdW": 0.66, "HSE06-D3(BJ)": 0.84, "ωB97M-V": 0.77}, {"member": "amorphous Si₃N₄ with 4.3 NH₂ and 4.3 NH per nm²", "note": "[CHO₂]* + Mo(CO)₆ → [CHO₂]Mo(CO)₅* + CO, where the inhibitor's group is in square brackets.", "r²SCAN+rVV10": 0.78, "rev-vdW-DF2": 0.91, "optB88-vdW": 0.66, "HSE06-D3(BJ)": 0.83, "ωB97M-V": 0.75}, {"member": "bare Mo(110)", "note": "[CHO₂]* + Mo(CO)₆ → [CHO₂]Mo(CO)₅* + CO, where the inhibitor's group is in square brackets.", "r²SCAN+rVV10": 1.34, "rev-vdW-DF2": 1.39, "optB88-vdW": 1.15}, {"member": "bare TiN(100)", "note": "[CHO₂]* + Mo(CO)₆ → [CHO₂]Mo(CO)₅* + CO, where the inhibitor's group is in square brackets. Its top is a constrained structure, and no saddle.", "r²SCAN+rVV10": 1.45, "rev-vdW-DF2": 1.65, "optB88-vdW": 1.37}]}, {"quantity": "the whole precursor's adsorption energy on the layer with one molecule missing, in eV", "methods_and_checks": ["Plane-wave PAW DFT on slabs in the DFT code. Learned potentials proposed the structures, r²SCAN+rVV10 converged them, and any other method is a single point on those. Energies have no zero-point terms. Each member has the fastest of its searched reactions, by transition-state theory at 250 °C and 10 Pa, so the sort can change along the series. A product can fall back until its by-product leaves, or until a further step uses it up, which is assumed to take a second. An H atom that splits off an arriving molecule on a metal is assumed not to return. The layer is one packing in a small periodic cell, on an ideal slab, and a missing molecule repeats in every cell. A real layer has a range of gaps, and boundaries and dirt, and can spread aside to make room. A co-reactant can also change it, as by hydrolysing a silane's remaining ligands. So these numbers don't say whether a real film grows. No barrier in a layer has been checked against a measurement. Forty cases on layers were searched again, from another seed and with twice the effort. In r²SCAN+rVV10, 76 bound states moved by 0.06 eV on average (5% of the binding), and three were lower by 0.2 to 0.9 eV. 126 reactions' tops moved by 0.15 eV (13% of their mean distance from the gas's level): 12 were lower by 0.2 to 1.3 eV, and 14 higher by 0.2 to 1.0. So the fastest rate at 250 °C moved over a hundredfold on 17 of 75 faces. Both searches share their potentials and their rules for sites, and can miss the same path. These are calculated steps on ideal slabs, and no forecast of whether or where a film grows, even where the methods agree. A rule that we built on such steps called 22 of 50 published cases of selective deposition rightly (44%), where always saying “no selectivity” gets 25."], "members": [{"member": "amorphous Al₂O₃ with 7.2 OH per nm²", "r²SCAN+rVV10": -0.68, "rev-vdW-DF2": -0.48, "optB88-vdW": -0.81, "HSE06-D3(BJ)": -0.74, "ωB97M-V": -0.75}, {"member": "amorphous SiO₂ with 4.1 OH per nm²", "r²SCAN+rVV10": -0.88, "rev-vdW-DF2": -0.59, "optB88-vdW": -1.04, "HSE06-D3(BJ)": -0.79, "ωB97M-V": -0.96}, {"member": "amorphous Si₃N₄ with 4.3 NH₂ and 4.3 NH per nm²", "r²SCAN+rVV10": -0.67, "rev-vdW-DF2": -0.54, "optB88-vdW": -0.77, "HSE06-D3(BJ)": -0.7, "ωB97M-V": -0.71}, {"member": "bare Mo(110)", "r²SCAN+rVV10": -0.92, "rev-vdW-DF2": -0.67, "optB88-vdW": -0.91}, {"member": "bare TiN(100)", "r²SCAN+rVV10": -0.93, "rev-vdW-DF2": -0.71, "optB88-vdW": -0.98}]}, {"quantity": "the energy of the fastest reaction's top on the layer with one molecule missing, from the reactants, in eV", "methods_and_checks": ["Plane-wave PAW DFT on slabs in the DFT code. Learned potentials proposed the structures, r²SCAN+rVV10 converged them, and any other method is a single point on those. Energies have no zero-point terms. Each member has the fastest of its searched reactions, by transition-state theory at 250 °C and 10 Pa, so the sort can change along the series. A product can fall back until its by-product leaves, or until a further step uses it up, which is assumed to take a second. An H atom that splits off an arriving molecule on a metal is assumed not to return. The layer is one packing in a small periodic cell, on an ideal slab, and a missing molecule repeats in every cell. A real layer has a range of gaps, and boundaries and dirt, and can spread aside to make room. A co-reactant can also change it, as by hydrolysing a silane's remaining ligands. So these numbers don't say whether a real film grows. No barrier in a layer has been checked against a measurement. Forty cases on layers were searched again, from another seed and with twice the effort. In r²SCAN+rVV10, 76 bound states moved by 0.06 eV on average (5% of the binding), and three were lower by 0.2 to 0.9 eV. 126 reactions' tops moved by 0.15 eV (13% of their mean distance from the gas's level): 12 were lower by 0.2 to 1.3 eV, and 14 higher by 0.2 to 1.0. So the fastest rate at 250 °C moved over a hundredfold on 17 of 75 faces. Both searches share their potentials and their rules for sites, and can miss the same path. These are calculated steps on ideal slabs, and no forecast of whether or where a film grows, even where the methods agree. A rule that we built on such steps called 22 of 50 published cases of selective deposition rightly (44%), where always saying “no selectivity” gets 25."], "members": [{"member": "amorphous Al₂O₃ with 7.2 OH per nm²", "note": "[CHO₂]* + Mo(CO)₆ → [CHO₂]Mo(CO)₅* + CO, where the inhibitor's group is in square brackets. Somewhere on its path other bonds changed too, or an inhibitor was pushed up.", "r²SCAN+rVV10": 0.65, "rev-vdW-DF2": 0.85, "optB88-vdW": 0.54, "HSE06-D3(BJ)": 0.68, "ωB97M-V": 0.65}, {"member": "amorphous SiO₂ with 4.1 OH per nm²", "note": "[CHO₂]* + Mo(CO)₆ → [CHO₂]Mo(CO)₅* + CO, where the inhibitor's group is in square brackets. Its top is a constrained structure, and no saddle.", "r²SCAN+rVV10": 0.66, "rev-vdW-DF2": 0.84, "optB88-vdW": 0.47, "HSE06-D3(BJ)": 0.69, "ωB97M-V": 0.63}, {"member": "amorphous Si₃N₄ with 4.3 NH₂ and 4.3 NH per nm²", "note": "[CHO₂]* + Mo(CO)₆ → [CHO₂]Mo(CO)₅* + CO, where the inhibitor's group is in square brackets.", "r²SCAN+rVV10": 0.62, "rev-vdW-DF2": 0.74, "optB88-vdW": 0.47, "HSE06-D3(BJ)": 0.61, "ωB97M-V": 0.56}, {"member": "bare Mo(110)", "note": "[CHO₂]* + Mo(CO)₆ → [CHO₂]Mo(CO)₅* + CO, where the inhibitor's group is in square brackets.", "r²SCAN+rVV10": 0.7, "rev-vdW-DF2": 1.03, "optB88-vdW": 0.82}, {"member": "bare TiN(100)", "note": "[CHO₂]* + Mo(CO)₆ → [CHO₂]Mo(CO)₅* + CO, where the inhibitor's group is in square brackets. Its top is a constrained structure, and no saddle.", "r²SCAN+rVV10": 0.67, "rev-vdW-DF2": 0.94, "optB88-vdW": 0.63}]}]}